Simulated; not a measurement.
{"formula": "CaNb2F12", "space_group": "C2", "property": "effective masses", "method": {"name": "r²SCAN+rVV10 without spin–orbit coupling or phonons, as the bare bands' conductivity masses, averaged over each edge's carriers at 300 K", "program": "The DFT code and BoltzTraP2 26.3.1"}, "notes": ["The layers lie in the ab plane.", "A carrier's mass is the harmonic mean over directions.", "The distance to the next band is the least at one k-point, among the states within 0.1 eV of the edge.", "A density-of-states mass gives the effective density of states at 300 K, and can lie under the conductivity mass where a band isn't parabolic.", "Values are capped at 50 mₑ. A heavier mass is only rough, and the interpolation's noise can make it far too light.", "Coordinates of k are in the reciprocal axes of the conventional cell.", "The remaining notes are on the crystal's structure and ground state.", "The gap of a halide in r²SCAN+rVV10 is typically 25 to 35% too narrow, by our tests."], "caution": "Some of these results are doubtful; see the notes after them.", "structure": {"cell": {"a": 5.071, "b": 8.723, "c": 9.766, "beta": 100.72}, "sites": [["Ca", "2a", 0, 0, 0], ["Nb", "4c", 0.0998, 0.6659, 0.2802], ["F", "4c", 0.0938, 0.8156, 0.8551], ["F", "4c", 0.1008, 0.5186, 0.8548], ["F", "4c", 0.153, 0.1639, 0.8545], ["F", "4c", 0.1852, 0.6653, 0.6256], ["F", "4c", 0.2081, 0.0067, 0.6257], ["F", "4c", 0.2106, 0.3259, 0.6254]], "relaxed_in": "r²SCAN+rVV10", "starting_structure": "a guess, made by putting other elements into another crystal's structure, and relaxing or resizing it with learned potentials"}, "values": {"electron_mass_mₑ": 27, "electron_masses_by_direction_mₑ": {"at 3° from c": 13, "at 3° from the normal to the bc plane": "over 50", "along b": "over 50"}, "electron_mass_within_layers_mₑ": "over 50", "electron_density_of_states_mass_mₑ": 23, "effective_density_of_conduction_states_at_300_K_per_cm3": 2.7e+21, "conduction_bottom_at": "zone-boundary point k = (0.5, 0.5, −0.5)", "distance_to_the_next_conduction_band_eV": 0.0, "hole_mass_mₑ": 47, "hole_masses_by_direction_mₑ": {"along b": 27, "at 2° from the normal to the bc plane": "over 50", "at 2° from c": "over 50"}, "hole_mass_within_layers_mₑ": 37, "hole_density_of_states_mass_mₑ": 31, "effective_density_of_valence_states_at_300_K_per_cm3": 4.3e+21, "valence_top_at": "zone-boundary point k = (0, 1, 0)", "distance_to_the_next_valence_band_eV": 0.01}, "ground_state": {"method": "r²SCAN+rVV10", "program": "dft", "energy_above_hull_meV_per_atom": 6, "magnetic_order": "none"}, "notes_on_the_results": {"notes": ["Electrons, whose edge lies at the zone-boundary point k = (0.5, 0.5, −0.5): 13.2 mₑ at 3° from c, 54 at 3° from the normal to the bc plane and 63 along b, with a harmonic mean of 27.2. Within the layers the mass runs from 45.8 mₑ along a to 63 along b, with a harmonic mean of 53, or 47.8 with the heavier counted as 50. Their density-of-states mass, with all bands and valleys, is 22.6 mₑ. At the edge's own wavevector, the next band lies 0.10 eV higher. Among the states within 0.1 eV of the edge, that vertical distance falls to zero.", "Holes, whose edge lies at the zone-boundary point k = (0, 1, 0): 26.7 mₑ along b, 58 at 2° from the normal to the bc plane and 110 at 2° from c, with a harmonic mean of 47.2. Within the layers the mass runs from 26.7 mₑ along b to 59 along a, with a harmonic mean of 36.8, or 34.8 with the heavier counted as 50. Their density-of-states mass, with all bands and valleys, is 31.0 mₑ. At the edge's own wavevector, the next band lies 0.08 eV lower. Among the states within 0.1 eV of the edge, that vertical distance falls to about 0.01 eV.", "The remaining notes are on the crystal's structure and ground state.", "The crystal's relaxation began in space group P1 with 15 atoms in the primitive cell, and ended within 0.03 Å of the higher symmetry of space group C2."], "on_the_method": {"known_error": "We have no test on bands as narrow as its electrons' and holes', whose masses depend strongly on the functional, and whose real carriers often hop as small polarons."}}, "run_times": {"this_property": ["r²SCAN+rVV10 single point with band energies, 4 runs (15 atoms, 60 k-points): from 12 s (bands at 132 k-points) to 28 s (bands at 320 k-points) on 16 vCPUs (AMD EPYC), summing to 82 s.", "BoltzTraP2, band interpolation and Boltzmann transport (15 atoms, 16 bands, 379 irreducible k-points): 7 s on 4 vCPUs (AMD EPYC).", "Together these used 22 vCPU-minutes."]}}